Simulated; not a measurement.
{"formula": "Ba2MgReN4", "space_group": "P2_1/m", "property": "phonon spectrum", "method": {"name": "harmonic phonons by finite displacements in r²SCAN", "program": "The DFT code for the forces and phonopy 4.13 for the interpolation, with our own scripts for the force constants and sums", "known_error": "In our tests on crystals that r²SCAN makes metals without moments, the entropy at 298 K was typically 2% from the measured one and at worst 13% too low (13 crystals), the highest optical frequency at Γ, without any longitudinal shift, typically 4% and at worst 14% (14), and the zone's boundary wasn't tested."}, "notes": ["The force constants are from frozen waves at 8 distinct wavevectors, on a superlattice that is at least 12 Å across.", "The electrons are smeared by 0.15 eV, which weakens any anomaly that comes from the Fermi surface.", "The sums over the modes are given whether or not the crystal survives to each temperature, and leave out anharmonicity, thermal expansion and the electrons' part.", "The k-points can move a metal's low modes far: in our tests a denser mesh raised one by half in one metal, and made a large imaginary one real in another.", "An instability that the Fermi surface causes between the calculated wavevectors could be missed, as could a weak one to a uniform strain.", "The Debye temperature is that of a Debye spectrum with the same mean frequency, and can lie far from the usual one, which rests on the sound waves.", "The dispersion's lines are in the reciprocal axes of the conventional cell, and run from Γ up to the wave that doubles the primitive cell. A point with * is interpolated, which is least sure for the lowest branches, and can make a real mode imaginary.", "Wavevectors q are in the reciprocal axes of the conventional cell.", "The values leave out spin–orbit coupling."], "values": {"has_imaginary_modes": false, "highest_frequency_cm-1": 916, "optical_frequencies_at_gamma_cm-1": [78, 78, 79, 82, 84, 91, 93, 112, 119, 121, 121, 130, 131, 153, 157, 186, 199, 214, 215, 227, 249, 286, 298, 299, 313, 325, 332, 334, 343, 352, 361, 369, 373, 381, 381, 390, 421, 640, 649, 667, 682, 788, 816, 858, 916], "frequencies_at_zone_boundary_cm-1": {"q = (1/2, 0, 0)": [45, 53, 71, 71, 78, 79, 79, 86, 98, 106, 112, 113, 116, 123, 126, 130, 150, 156, 190, 210, 215, 219, 225, 249, 282, 294, 295, 318, 321, 328, 332, 334, 348, 365, 369, 377, 380, 386, 398, 419, 642, 652, 661, 708, 789, 820, 845, 900], "q = (0, 0, 1/2)": [53, 58, 62, 62, 78, 80, 84, 93, 100, 103, 111, 117, 119, 122, 136, 139, 139, 141, 196, 196, 219, 224, 238, 240, 278, 288, 317, 326, 327, 327, 340, 342, 347, 351, 370, 374, 374, 375, 403, 408, 638, 641, 668, 686, 798, 809, 884, 887], "q = (1/2, 0, 1/2)": [56, 59, 70, 73, 78, 80, 91, 96, 98, 105, 110, 114, 118, 118, 125, 136, 139, 141, 194, 204, 208, 217, 237, 237, 277, 278, 315, 321, 323, 329, 340, 340, 342, 356, 367, 372, 379, 382, 408, 420, 638, 640, 684, 692, 806, 810, 881, 881], "q = (0, 1/2, 0)": [61, 61, 65, 65, 78, 78, 89, 89, 94, 94, 114, 114, 126, 126, 135, 135, 150, 150, 209, 209, 215, 215, 255, 255, 283, 283, 294, 294, 305, 305, 339, 339, 363, 363, 372, 372, 387, 387, 408, 408, 648, 648, 675, 675, 820, 820, 867, 867], "q = (0, 1/2, 1/2)": [67, 67, 72, 72, 82, 82, 86, 86, 114, 114, 117, 117, 128, 128, 132, 132, 141, 141, 213, 213, 226, 226, 259, 259, 265, 265, 295, 295, 332, 332, 338, 338, 353, 353, 375, 375, 391, 391, 396, 396, 642, 642, 675, 675, 827, 827, 860, 860], "q = (1/2, 1/2, 0)": [68, 68, 78, 78, 83, 83, 93, 93, 100, 100, 111, 111, 118, 118, 138, 138, 152, 152, 210, 210, 223, 223, 252, 252, 292, 292, 299, 299, 309, 309, 333, 333, 352, 352, 365, 365, 403, 403, 407, 407, 649, 649, 682, 682, 814, 814, 864, 864], "q = (1/2, 1/2, 1/2)": [70, 70, 81, 81, 84, 84, 94, 94, 110, 110, 119, 119, 122, 122, 128, 128, 140, 140, 215, 215, 224, 224, 260, 260, 264, 264, 294, 294, 324, 324, 337, 337, 349, 349, 354, 354, 398, 398, 415, 415, 645, 645, 678, 678, 824, 824, 861, 861]}, "dispersion_cm-1": {"(ζ, 0, 0)": {"ζ = 0": [0, 0, 0, 78, 78, 79, 82, 84, 91, 93, 112, 119, 121, 121, 130, 131, 153, 157, 186, 199, 214, 215, 227, 249, 286, 298, 299, 313, 325, 332, 334, 343, 352, 361, 369, 373, 381, 381, 390, 421, 640, 649, 667, 682, 788, 816, 858, 916], "ζ = 1/4*": [31, 34, 58, 76, 77, 78, 80, 84, 89, 98, 112, 115, 119, 122, 127, 138, 152, 156, 190, 202, 215, 216, 226, 249, 286, 290, 303, 314, 322, 329, 336, 344, 347, 356, 373, 374, 379, 383, 397, 420, 641, 650, 664, 695, 788, 818, 852, 908], "ζ = 1/2": [45, 53, 71, 71, 78, 79, 79, 86, 98, 106, 112, 113, 116, 123, 126, 130, 150, 156, 190, 210, 215, 219, 225, 249, 282, 294, 295, 318, 321, 328, 332, 334, 348, 365, 369, 377, 380, 386, 398, 419, 642, 652, 661, 708, 789, 820, 845, 900]}, "(0, ζ, 0)": {"ζ = 0": [0, 0, 0, 78, 78, 79, 82, 84, 91, 93, 112, 119, 121, 121, 130, 131, 153, 157, 186, 199, 214, 215, 227, 249, 286, 298, 299, 313, 325, 332, 334, 343, 352, 361, 369, 373, 381, 381, 390, 421, 640, 649, 667, 682, 788, 816, 858, 916], "ζ = 1/4*": [33, 38, 65, 73, 77, 78, 82, 87, 92, 92, 117, 117, 119, 125, 130, 136, 149, 157, 201, 202, 208, 216, 243, 252, 278, 289, 301, 307, 316, 318, 342, 344, 351, 360, 371, 373, 381, 390, 392, 417, 644, 649, 670, 679, 800, 820, 856, 900], "ζ = 1/2": [61, 61, 65, 65, 78, 78, 89, 89, 94, 94, 114, 114, 126, 126, 135, 135, 150, 150, 209, 209, 215, 215, 255, 255, 283, 283, 294, 294, 305, 305, 339, 339, 363, 363, 372, 372, 387, 387, 408, 408, 648, 648, 675, 675, 820, 820, 867, 867]}, "(0, 0, ζ)": {"ζ = 0": [0, 0, 0, 78, 78, 79, 82, 84, 91, 93, 112, 119, 121, 121, 130, 131, 153, 157, 186, 199, 214, 215, 227, 249, 286, 298, 299, 313, 325, 332, 334, 343, 352, 361, 369, 373, 381, 381, 390, 421, 640, 649, 667, 682, 788, 816, 858, 916], "ζ = 1/4*": [32, 33, 56, 73, 78, 79, 82, 83, 92, 97, 115, 120, 121, 124, 128, 134, 147, 152, 189, 200, 215, 221, 226, 252, 281, 296, 305, 310, 331, 337, 340, 340, 345, 358, 369, 374, 377, 378, 396, 416, 639, 644, 668, 684, 792, 813, 866, 907], "ζ = 1/2": [53, 58, 62, 62, 78, 80, 84, 93, 100, 103, 111, 117, 119, 122, 136, 139, 139, 141, 196, 196, 219, 224, 238, 240, 278, 288, 317, 326, 327, 327, 340, 342, 347, 351, 370, 374, 374, 375, 403, 408, 638, 641, 668, 686, 798, 809, 884, 887]}}, "density_of_states": {"bin_width_cm-1": 50, "percent_of_modes": [1, 18, 17, 2, 9, 8, 13, 12, 4, 0, 0, 0, 4, 4, 0, 1, 4, 4, 0]}, "mean_frequency_cm-1": 306, "mean_frequency_by_element_cm-1": {"Ba": 100, "Mg": 303, "Re": 190, "N": 440}, "debye_temperature_of_the_mean_frequency_K": 588, "widest_gap_cm-1": 213, "branch_groups": [{"branches": 18, "range_cm-1": [0, 157], "kinetic_energy_percent": {"Ba": 65, "Re": 26}}, {"branches": 22, "range_cm-1": [186, 423], "kinetic_energy_percent": {"N": 69, "Mg": 26}}, {"branches": 2, "range_cm-1": [636, 653], "kinetic_energy_percent": {"N": 92}}, {"branches": 2, "range_cm-1": [661, 708], "kinetic_energy_percent": {"N": 93}}, {"branches": 2, "range_cm-1": [788, 827], "kinetic_energy_percent": {"N": 95}}, {"branches": 2, "range_cm-1": [845, 916], "kinetic_energy_percent": {"N": 96}}], "zero_point_energy_meV_per_atom": 57.0, "vibrational_free_energy_meV_per_atom": {"50 K": 57, "100 K": 54, "200 K": 40, "298 K": 18, "600 K": -87, "1000 K": -282}, "vibrational_entropy_J_per_K_mol_atoms": {"50 K": 2.6, "100 K": 8.0, "200 K": 17.7, "298 K": 25.2, "600 K": 40.6, "1000 K": 52.8}, "isochoric_heat_capacity_J_per_K_mol_atoms": {"50 K": 5.2, "100 K": 10.7, "200 K": 17.1, "298 K": 20.2, "600 K": 23.4, "1000 K": 24.3}, "isochoric_specific_heat_at_298_K_J_per_g_K": 0.298, "mean_on_site_force_constant_N_per_m": {"Ba": 94, "Mg": 140, "Re": 731, "N": 203}, "rms_displacement_along_one_axis_at_298_K_Å": {"Ba": 0.087, "Mg": 0.078, "Re": 0.062, "N": 0.093}, "rms_displacement_along_one_axis_at_0_K_Å": {"Ba": 0.037, "Mg": 0.051, "Re": 0.028, "N": 0.061}, "rms_displacement_by_axis_at_298_K_Å": {"Ba": {"a": 0.087, "b": 0.096, "c": 0.074}, "Mg": {"a": 0.077, "b": 0.073, "c": 0.087}, "Re": {"a": 0.063, "b": 0.059, "c": 0.065}, "N": {"a": 0.093, "b": 0.095, "c": 0.089}}}, "structure": {"cell": {"a": 6.601, "b": 6.109, "c": 7.017, "beta": 105.44}, "sites": [["Ba", "2e", 0.2085, 0.25, 0.4268], ["Ba", "2e", 0.221, 0.25, 0.9304], ["Mg", "2e", 0.6785, 0.25, 0.2957], ["Re", "2e", 0.694, 0.25, 0.7961], ["N", "2e", 0.8484, 0.25, 0.0625], ["N", "2e", 0.8533, 0.25, 0.6103], ["N", "4f", 0.4702, 0.5061, 0.2467]], "relaxed_in": "r²SCAN", "starting_structure": "a guess, made by putting other elements into another crystal's structure, and relaxing or resizing it with learned potentials"}, "ground_state": {"method": "r²SCAN", "program": "dft", "energy_above_hull_meV_per_atom": 30, "magnetic_order": "none"}, "notes_on_the_results": {"notes": ["The zone's boundary is listed only where a wave doubles the cell. The softest mode there has 56% of its kinetic energy on Ba and 30% on Re, and moves the atoms mostly along b."]}, "run_times": {"this_property": ["r²SCAN single point, 129 runs: from 14 s (16 atoms, 192 k-points) to 1.8 min (32 atoms, 96 k-points) on 16 vCPUs (Intel Xeon), summing to 2.0 h.", "phonopy, phonon spectrum and thermal properties from given force constants (16 atoms): 2 s on 4 vCPUs (AMD EPYC).", "phonopy, phonon density of states from given force constants (16 atoms): 2 s on 4 vCPUs (AMD EPYC).", "phonopy, phonon dispersion from given force constants (16 atoms): 1 s on 4 vCPUs (AMD EPYC).", "Together these used 32 vCPU-hours."]}}